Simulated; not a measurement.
{"property": "structure and energy of a dislocation's core", "host": "ZnSe", "host_structure": "zinc-blende", "dislocation": "Frank partial of interstitial type", "burgers_vector": "1/3⟨111⟩, 3.27 Å long", "line": "⟨110⟩", "fault_plane": "{111}", "form": "another bonding, which relaxed from the start '5/7 ring, with every atom fourfold' (rings as seen along the line)", "series": "The Frank partial of interstitial type by host and by form, and the dislocations of ZnSe.", "cell": "A periodic cell of 312 atoms, 8.0 Å long along the line, has two straight dislocations of opposite sign, joined by a ribbon of extrinsic stacking fault. Each lies 20 Å from the nearest other, and the cell was strained to cancel its mean stress, except along the line. The two cores are chemically unlike, and can carry opposite charges, which shifts each one's electrostatic potential.", "method": "Plane-wave PAW DFT, at 0 K, with no vibrations or spin–orbit coupling. Every run has a cutoff of 330 eV (the middle of its fade, and below the program's default for many elements), with the DFT code's larger frozen core for Se, and Gaussian smearing of 0.01 eV. r²SCAN relaxed the structures, at its own lattice. The values in HSE06 and a dielectric-dependent r²SCAN hybrid (15.6% exact exchange, which is 1/ε∞ in r²SCAN) are single points on those. Each supercell's energy follows the DFT code's search for lower electronic states, magnetic ones included. Forces are under 0.005 eV/Å on a 1×1×2 k-mesh that is shifted by a quarter step. The final energies and bands are on Γ-centred meshes, of 1×1×6 in r²SCAN, and 1×1×4 in HSE06 and the dielectric-dependent r²SCAN hybrid.", "search": "Classical potentials, fitted to other crystals of this sort or to this one, relaxed 7854 starts from elasticity, some after heating. DFT relaxed 3 of their low or well-known forms. The learned potential PET-MAD then relaxed 640 random leaps from the lowest, and DFT relaxed 6 of its other forms. Only neutral, stoichiometric cells of this period were tried.", "definition": "Energies are for each Å of one dislocation, as the mean of the two. The excess is over the same atoms in the perfect crystal, and depends on this cell. The core's energy is that less the array's anisotropic elastic energy and the fault's, such that a lone dipole of width d along x has 2 E_core + 2 K ln(d/b) + γd. So it depends on the choice of b as the core's radius. The excess volume is the cell's over the crystal's for the same atoms, at the crystal's length along the line. Forms are compared by the core's energy, with r²SCAN's elastic and fault energies in every method.", "known_errors": "This kind of calculation missed its check against measurements. Only 4 of 11 HSE06 level depths were within a factor of 1.5 (median error 61%), and those of partials in CdTe, ZnSe and GaN, which charge each other in these cells, were 680–850% too deep. r²SCAN matched 9 of 11 imaged forms, no better than guessing, missing AlN's edge and GaN's mixed core. Two spacings in CdTe were 1% and 11% too wide. Energies and bond lengths are unchecked. For the lowest forms of 12 partials and Lomer dislocations, a cell with 1.8 times the atoms changed the core's energy by 0.005 eV/Å (2%) on average, and the array's HSE06 gap by 0.05 eV (5%). Split and metallic cores can change several times as much. In 19 random cases, twice as many leaps from another seed found a lower form twice, by up to 0.015 eV/Å (4%), and once missed the first search's, by 0.07 eV/Å (12%). In 58 tests of r²SCAN, PBEsol and RPBE on small cells, these settings gave forces within 0.5% of those at 600 eV with the default cores.", "excess_energy_eV_per_ang": {"r²SCAN": 0.937, "HSE06": 0.929, "dielectric-dependent r²SCAN hybrid": 0.972}, "agreement": "They span 0.043 eV/Å, or 5% of their mean size.", "in_r²SCAN": {"core_energy_eV_per_ang": 0.794, "elastic_energy_eV_per_ang": 0.132, "prefactor_K_eV_per_ang": 0.24, "fault_energy_mJ_per_m2": 19, "excess_volume_ang3_per_ang": 0.8, "crystal": {"lattice_ang": {"a": 5.667}, "stiffness_GPa": {"C11": 90, "C12": 53, "C44": 41}}}, "forms": {"energy_over_r²SCAN's_lowest_form_eV_per_ang": {"a bonding that the learned potential proposed": {"r²SCAN": 0.0, "HSE06": 0.0, "dielectric-dependent r²SCAN hybrid": 0.0}, "another bonding, which relaxed from the start '5/7 ring, with every atom fourfold' (rings as seen along the line)": {"r²SCAN": 0.03, "HSE06": 0.023, "dielectric-dependent r²SCAN hybrid": 0.026}}, "agreement": "No method puts another form more than 0.005 eV/Å below r²SCAN's lowest."}, "Kohn_Sham_levels": {"about": "In eV above the perfect crystal's valence edge, as the potential at the atoms farthest from the cores places it, and at the mesh's k-points. They include the shifts from the array's strain and its fault. Where has_gap is false, bands overlap or are partly filled. bands has up to four filled and four empty ones that reach into the gap (in a magnetic cell each is one spin's), each as its lowest and highest level, its filling, and at its end nearest mid-gap its shares within 2.3 bonds of the Zn core and the Se core (where an even spread gives 0.11).", "r²SCAN": {"crystal's_gap": 1.88, "highest_filled_level": 0.48, "lowest_empty_level": 1.74, "has_gap": true}, "HSE06": {"crystal's_gap": 2.42, "highest_filled_level": 0.65, "lowest_empty_level": 2.28, "has_gap": true, "bands": [[0.09, 0.14, 1.0, 0.09, 0.55], [0.19, 0.37, 1.0, 0.0, 0.92], [0.27, 0.37, 1.0, 0.0, 0.92], [0.44, 0.65, 1.0, 0.92, 0.0], [2.28, 3.14, 0.0, 0.25, 0.09]]}, "dielectric-dependent r²SCAN hybrid": {"crystal's_gap": 2.83, "highest_filled_level": 0.61, "lowest_empty_level": 2.66, "has_gap": true}}, "structure_in_r²SCAN": {"about": "z is along the line, and y normal to {111}. The atoms nearest to a core are given as element, x, y and z in Å from its middle, and Löwdin charge in e (less the cell's mean). Atoms count as bonded within 1.2 times the crystal's bond, and like ones that share no unlike neighbour within 1.22 times their covalent radii's sum and 1.4 bonds (1.5 if both lack a neighbour). A core is named after the element of most of its oddly bonded atoms.", "cell_ang": [[20.81, -21.2, 0.15], [21.03, 21.2, -0.1], [0.0, 0.0, 8.01]], "Zn core": {"period_ang": 8.01, "in_8.01_ang_of_line": {"rings_of_3_4_5_or_7_atoms": {"5": 3, "7": 5}, "atoms_without_their_four_usual_neighbours": {"Zn bonded to 2 Se and 1 Zn": 2, "Zn bonded to 2 Se and 2 Zn": 2}}, "shortest_and_longest_bonds_ang": {"Zn–Se": [2.39, 2.64], "Zn–Zn": [2.38, 2.55]}, "least_and_greatest_bond_angle_deg": [70, 154], "least_and_greatest_Voronoi_volume_percent_over_the_crystal's": [-11.6, 8.2], "electron's_potential_energy_around_it_over_the_far_atoms'_eV": 0.01, "atoms": ["Zn 0.48 -0.52 0.09 0.66", "Zn 0.44 -0.65 3.37 0.79", "Zn 1.15 1.12 1.68 0.77", "Zn 1.19 1.17 4.74 0.72", "Se -1.21 -1.28 6.22 -1.16", "Se -1.55 -1.52 2.23 -1.18", "Zn -2.47 -0.30 0.13 1.12", "Zn -2.48 -0.27 4.22 1.13", "Se 2.21 -2.30 7.92 -1.21", "Se 2.19 -2.33 3.86 -1.21", "Se -2.40 2.31 0.02 -1.13", "Se -2.39 2.33 4.03 -1.14", "Se 3.34 0.67 5.90 -1.21", "Se 0.93 3.32 5.91 -1.16", "Se 0.95 3.49 1.96 -1.17", "Se 3.55 0.69 1.93 -1.22", "Zn -0.35 3.77 7.95 1.15", "Zn 3.40 -1.72 5.88 1.17", "Zn 3.48 -1.71 1.88 1.16", "Zn -0.38 3.93 3.97 1.15", "Zn -1.34 -3.86 6.18 1.14", "Zn -1.41 -4.05 2.18 1.15"]}, "Se core": {"period_ang": 4.01, "in_8.01_ang_of_line": {"rings_of_3_4_5_or_7_atoms": {"5": 2, "7": 6}, "atoms_without_their_four_usual_neighbours": {"Se bonded to 1 Se and 2 Zn": 4}}, "shortest_and_longest_bonds_ang": {"Zn–Se": [2.39, 2.59], "Se–Se": [2.36, 2.36]}, "least_and_greatest_bond_angle_deg": [85, 129], "least_and_greatest_Voronoi_volume_percent_over_the_crystal's": [-9.4, 9.8], "electron's_potential_energy_around_it_over_the_far_atoms'_eV": 0.04, "atoms": ["Se -0.14 0.70 3.16 -0.61", "Se -0.14 0.70 7.16 -0.61", "Se -0.90 -1.06 1.78 -0.61", "Se -0.90 -1.07 5.79 -0.61", "Zn 1.98 1.24 6.09 1.13", "Zn 1.98 1.24 2.09 1.13", "Zn -2.07 2.18 3.56 1.16", "Zn -2.07 2.18 7.57 1.16", "Se 3.05 0.15 0.17 -1.12", "Se 3.06 0.15 4.18 -1.12", "Zn -3.27 -0.70 1.90 1.17", "Zn -3.28 -0.70 5.91 1.17", "Zn -0.61 -3.39 2.38 1.14", "Zn -0.61 -3.39 6.39 1.14", "Se -3.32 1.67 1.60 -1.18", "Se -3.33 1.67 5.60 -1.18", "Zn 2.87 -2.44 0.20 1.14", "Zn 2.87 -2.44 4.20 1.14", "Se 0.71 -3.86 0.31 -1.14", "Se 0.71 -3.87 4.32 -1.14", "Se 1.83 3.78 5.99 -1.14", "Se 1.83 3.78 1.98 -1.14", "Se -4.29 -1.55 7.91 -1.16", "Se -4.29 -1.54 3.90 -1.16"]}}, "run_times": ["r²SCAN relaxations of a clean dipole's atoms and cell, in the DFT code, 5 runs (312 atoms): 39 to 58 s each on one H200.", "r²SCAN single point of a clean dipole, with a search for lower electronic states, in the DFT code (312 atoms): 27 s on one H200.", "HSE06 single point of a clean dipole, with a search for lower electronic states, in the DFT code (312 atoms): 52 s on one H200.", "dielectric-dependent r²SCAN hybrid single point of a clean dipole, with a search for lower electronic states, in the DFT code (312 atoms): 64 s on one H200.", "r²SCAN relaxations of the stacking fault alone, in the DFT code (14 atoms): 72 s on 8 vCPUs (AMD EPYC).", "a search for other forms of the cores, with the learned potential PET-MAD, 4 runs (312 atoms): 329 to 624 s each on 16 vCPUs (AMD EPYC, Intel Xeon).", "r²SCAN single point of the perfect supercell, with a search for lower electronic states, in the DFT code (288 atoms): 22 s on one H200.", "HSE06 single point of the perfect supercell, with a search for lower electronic states, in the DFT code (288 atoms): 31 s on one H100.", "dielectric-dependent r²SCAN hybrid single point of the perfect supercell, with a search for lower electronic states, in the DFT code (288 atoms): 44 s on one H200.", "r²SCAN relaxations of a clean dipole's atoms and cell, in the DFT code, 3 runs (312 atoms): 44 to 50 s each on one H100."]}